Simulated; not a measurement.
{"reaction": "SiHCl3 + PH3 → PH2SiHCl2 + HCl", "what": "Protolysis in the gas: the PH2 of PH3 takes the place of Cl on Si, and that leaves with its H.", "about": "One reaction of two uncharged molecules in the gas. The first is a precursor for atomic layer or chemical vapour deposition, a fragment of one or the product of its earlier exchanges, and the other a co-reactant, etchant, by-product or radical that it may meet. Such reactions run where doses overlap, and are only analogues of those on a surface. The reaction was listed by rule, so the same pair may react faster in another way, and its molecules may never have been made. Each is taken as a monomer, though some, such as BH3 and many of Al's, dimerise. Formulas show which atoms are joined, and no multiple bonds.", "method": {"program": "PySCF 2.15.1, in Gaussian basis sets with density fitting. Elements beyond Kr have scalar-relativistic core potentials, and lighter ones no relativity.", "search": "The learned potential OrbMol-v2 searched each molecule's shapes, conformers and spins. It sought the path from random guesses with the bonds half made, and by drawing the free molecules together, and followed each saddle down on both sides. Isomers of one complex are taken to interconvert freely.", "structures": "The lowest few forms of each molecule and the lowest path's saddles were relaxed in ωB97X-D3(BJ), in def2-TZVP with def2-SVP on C and H. So were that path's intermediates, and the reactants' complex and the deepest one where the potential binds them by over 34 kJ/mol, in one whole spin. That functional also gave the harmonic vibrations (by finite differences), the dipoles, the Mayer bond orders and the Hirshfeld charges, whose free atoms are spherical, spin-restricted Hartree–Fock ones.", "energies": "Single points on those structures in def2-TZVPD, with no counterpoise correction. ωB97M-V is the main method, and each molecule has the spin that is lowest in it. Open shells are unrestricted, and so is a singlet saddle, pair's complex or molecule with a partly filled d shell, where ωB97X-D3(BJ) finds that lower. Those states were tested for stability only in that functional, from which the others start. The d⁰ molecules of Cr, Ru and Os were tested too, unless a doubt says otherwise, but are taken as open shells only where all four functionals prefer that by 8 kJ/mol or more, since exact exchange favours it. Other singlet molecules are restricted and untested. r²SCAN has no exact exchange, and usually puts barriers too low. Spin–orbit coupling is left out, but for the levels of free O, OH and halogen atoms, which are from separate first-order PBE0 runs in our DFT code.", "CCSD(T)": "On restricted Hartree–Fock orbitals with a frozen core, in def2-TZVPP, plus MP2's change on going to def2-QZVPP. It isn't extrapolated to a complete basis. Transition metals' outer s and p shells, and the d shells of Ga to Br and In to I, are correlated in these valence bases with no counterpoise correction, which overbinds their saddles and complexes (by up to 26 kJ/mol, or 39%, in a few tests in MP2).", "thermal_terms": "Ideal gases at 1 bar, of rigid rotors with unscaled harmonic vibrations, each in one conformer. The entropy of modes under about 100 cm⁻¹ is damped by Grimme's formula. All the methods share these terms.", "rates": "Transition-state theory from the free reactants over each saddle, with Eckart's tunnelling. That is in series with their meeting, as hard spheres 5 Å across, and with the products' parting, by detailed balance with such a meeting (or for a single product, with its falling apart at kT/h). They're forward rates, in the limit of high pressure, with any complex in a steady state. An error of 10 kJ/mol changes one eightfold at 300 °C. The shared entropies' error can be tenfold too, and isn't in the spread."}, "known_errors": ["Against measurements on small molecules, ωB97M-V missed three of our five marks. Its reaction enthalpies are off by 7 kJ/mol on average (8%) in 27 cases with no transition metal, which passed, and by 20 (24%) in 14 with one, which missed. Its 16 rates of abstraction are off threefold on average, which passed. Its 12 other rates are off twentyfold, and their changes between like cases by 106%, which missed. The worst are its only two of transition metals: Ti(NMe2)4 with NH3 is ten million times too slow, for no known reason, and Fe(CO)4 with H2, which changes spin, 20,000 times too fast. Its 20 activation energies are off by 7 kJ/mol (42%), which missed. In that order CCSD(T), which lacks that Ti case, is off by 6%, 16%, elevenfold, eightfold and 21%. Four more cases have no calculated rate. Nearly all the rates are of silanes and germanes, and none is of Mo, W, Ru, Rh or Ir, nor of an exchange between centres, a silylation, an addition to an oxo or a transfer of O.", "In 47 random cases with a rate, most of them small, a separate search from other random starts gave one over ten times higher in 1 (2%), by 300,000 times, and over ten times lower in 2.", "DFT refines only the potential's lowest saddle for a stage, unless that fails. "], "molecules": {"SiHCl3": {"spin": "singlet", "reacting_bonds": ["Si–Cl 2.03 Å, order 1.22"], "charges_e": ["Si +0.35"], "dipole_D": 0.83, "symmetry_number": 3}, "PH3": {"spin": "singlet", "reacting_bonds": ["H–P 1.42 Å, order 0.98"], "dipole_D": 0.72, "symmetry_number": 3}, "PH2SiHCl2": {"spin": "singlet", "reacting_bonds": ["Si–P 2.22 Å, order 1.09"], "charges_e": ["Si +0.29"], "dipole_D": 1.81, "symmetry_number": 1}, "HCl": {"spin": "singlet", "reacting_bonds": ["H–Cl 1.28 Å, order 0.99"], "dipole_D": 1.26, "symmetry_number": 1}}, "reaction_enthalpy_at_298_K_kJ_mol": {"ωB97M-V": 73.7, "PW6B95-D3(BJ)": 70.5, "PBE0-D3(BJ)": 63.9, "r²SCAN-D4": 70.8, "CCSD(T)": 71.3, "range": "9.8 kJ/mol, 14% of their mean size", "signs": "agree"}, "of_which_zero_point_kJ_mol": -2.8, "reaction_entropy_at_298_K_J_mol_K": 5.3, "ωB97M-V_reaction_free_energy_at_1_bar_kJ_mol": {"100 °C": 71.8, "200 °C": 71.1, "300 °C": 70.3, "400 °C": 69.3}, "paths": [{"whole_spin": "singlet", "tries": 240, "path": "The lowest found. A lower one may exist.", "stages": [{"saddle_between": "the reactants' complex and the products' complex, by descents in DFT", "imaginary_mode_cm-1": "970i", "enthalpy_over_the_free_reactants_at_298_K_kJ_mol": {"ωB97M-V": 171.1, "PW6B95-D3(BJ)": 156.4, "PBE0-D3(BJ)": 139.7, "r²SCAN-D4": 142.0, "CCSD(T)": 173.0, "range": "33.3 kJ/mol, 21% of their mean size", "signs": "agree"}, "of_which_zero_point_kJ_mol": 0.3, "entropy_at_298_K_J_mol_K": -136.1, "parting": ["Si–Cl 2.94 Å, order 0.25", "H–P 1.51 Å, order 0.69"], "forming": ["Si–P 2.25 Å, order 0.91", "H–Cl 1.78 Å, order 0.28"], "other_bonds_between_the_two": ["Cl–P 2.85 Å, order 0.21"], "charge_on_the_first_reactants_atoms_e": -0.32, "structure_Å": "Cl 0.00 0.00 0.00; Si -0.30 -1.01 1.77; H 0.67 -2.11 1.78; Cl -0.14 0.35 3.26; Cl -1.22 -2.91 3.82; P -2.47 -1.59 1.63; H -2.51 -2.73 0.81; H -2.59 -2.10 3.04; H -3.19 -0.64 0.88"}]}], "rates": {"°C": [100, 200, 300, 400], "log10_rate_constant_cm3_per_molecule_and_s": {"ωB97M-V": [-37.2, -32.1, -28.8, -26.3], "PW6B95-D3(BJ)": [-35.2, -30.5, -27.4, -25.2], "PBE0-D3(BJ)": [-32.8, -28.7, -25.9, -23.9], "r²SCAN-D4": [-33.2, -28.9, -26.1, -24.1], "CCSD(T)": [-37.5, -32.3, -28.9, -26.5], "range": [4.7, 3.6, 3.0, 2.6]}, "ωB97M-V_log10_chance_per_collision": [-27.9, -22.8, -19.5, -17.1], "ωB97M-V_limited_at_300_°C_by": "a saddle", "ωB97M-V_tunnelling_factor_at_the_highest_saddle": [1.9, 1.5, 1.3, 1.2]}, "run_times": ["search over shapes, conformers and spins, with the learned potential OrbMol-v2, 4 runs (2 to 7 atoms): 10 to 23 s each on 4 vCPUs (AMD EPYC, Intel Xeon).", "ωB97X-D3(BJ) relaxations and vibrations, and single points in four functionals, in PySCF, 2 runs (5 to 7 atoms): 83 to 107 s each on 8 vCPUs (AMD EPYC, Intel Xeon).", "ωB97X-D3(BJ) relaxations and vibrations, and single points in four functionals, in PySCF, 2 runs (2 to 4 atoms): 8 to 21 s each on 4 vCPUs (AMD EPYC).", "search for a reaction's path, with the learned potential OrbMol-v2, 2 runs (9 atoms): 252 to 344 s each on 16 vCPUs (AMD EPYC).", "ωB97X-D3(BJ) saddle search and vibrations, and single points in four functionals, in PySCF (9 atoms): 564 s on 8 vCPUs (AMD EPYC).", "CCSD(T) in a triple-zeta basis, and MP2 in that and a quadruple-zeta one, in PySCF, 2 runs (7 to 9 atoms): 217 to 354 s each on 8 vCPUs (AMD EPYC).", "CCSD(T) in a triple-zeta basis, and MP2 in that and a quadruple-zeta one, in PySCF, 3 runs (2 to 5 atoms): 4 to 143 s each on 4 vCPUs (AMD EPYC)."]}